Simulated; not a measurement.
{"formula": "Na4EuGe2S6", "space_group": "C2", "property": "effective masses", "method": {"name": "r²SCAN without spin–orbit coupling or phonons, as the bare bands' conductivity masses, averaged over each edge's carriers at 300 K", "program": "The DFT code and BoltzTraP2 26.3.1", "known_error": "We have no test on magnets or on bands as narrow as its holes', whose masses depend strongly on the functional, and whose real carriers often hop as small polarons."}, "notes": ["A carrier's mass is the harmonic mean over directions.", "The distance to the next band is the least at one k-point, among the states within 0.1 eV of the edge.", "A density-of-states mass is that of one band with both spins which would hold as many carriers.", "Spin–orbit coupling on its heavy atoms can change the masses markedly.", "The moments are held in their order, which a real crystal may have lost at 300 K. Another order, even of nearly the same energy, can halve or double a heavy mass.", "Values are capped at 50 mₑ. A heavier mass is only rough, and the interpolation's noise can make it far too light.", "r²SCAN puts europium's filled 4f states too high, so the holes here may be theirs where a real crystal's aren't.", "Coordinates of k are in the reciprocal axes of the conventional cell.", "The remaining notes are on the crystal's structure and ground state.", "r²SCAN can make the volume of a compound of divalent Eu 5% too small.", "r²SCAN puts europium's filled 4f states too high, so the real gap may be much wider than r²SCAN's.", "r²SCAN can choose the wrong magnetic order, or give one to a crystal that really has none."], "caution": "Some of these results are doubtful; see the notes after them.", "structure": {"cell": {"a": 6.834, "b": 11.794, "c": 7.686, "beta": 107.12}, "sites": [["Na", "2a", 0, 0, 0], ["Na", "2a", 0, 0.3201, 0], ["Na", "2a", 0, 0.646, 0], ["Na", "2b", 0, 0.1557, 0.5], ["Eu", "2b", 0, 0.4876, 0.5], ["Ge", "4c", 0.0525, 0.8223, 0.6632], ["S", "4c", 0.2283, 0.8237, 0.2468], ["S", "4c", 0.2367, 0.6648, 0.7509], ["S", "4c", 0.2417, 0.9778, 0.7513]], "relaxed_in": "r²SCAN", "starting_structure": "a guess, made by putting other elements into another crystal's structure, and relaxing or resizing it with learned potentials"}, "values": {"electron_mass_mₑ": 0.86, "electron_masses_by_direction_mₑ": {"at 7° from a": 0.65, "along b": 0.66, "at 7° from the normal to the ab plane": 2.2}, "electron_density_of_states_mass_mₑ": 1.5, "effective_density_of_conduction_states_at_300_K_per_cm3": 4.6e+19, "conduction_bottom_at": "near k = (0.64, 0, −0.07)", "distance_to_the_next_conduction_band_of_its_spin_eV": 0.04, "distance_to_the_conduction_bottom_of_the_other_spin_eV": 0.0, "hole_mass_mₑ": "over 50", "hole_masses_by_direction_mₑ": {"at 3° from the normal to the ab plane": "over 50", "across that direction": "over 50"}, "hole_density_of_states_mass_mₑ": 33, "effective_density_of_valence_states_at_300_K_per_cm3": 4.8e+21, "valence_top_at": "Γ", "distance_to_the_next_valence_band_of_its_spin_eV": 0.0, "distance_to_the_valence_top_of_the_other_spin_eV": 2.32}, "ground_state": {"method": "r²SCAN", "program": "dft", "energy_above_hull_meV_per_atom": 0, "magnetic_order": "ferromagnetic", "kind_of_order_is_decided_in_this_method": false}, "notes_on_the_results": {"notes": ["Holes, whose edge lies at Γ: 1200 mₑ at 3° from the normal to the ab plane and 170 across that direction, with a harmonic mean of 230. Their density-of-states mass, that of one band with both spins which would hold as many carriers as all their valleys do, is 33.0 mₑ. Two bands of one spin meet at the edge, to within 5 meV. The other spin's edge lies about 2.32 eV lower.", "The gap of these bands, 0.78 eV, is well under HSE06's, 2.52, so their edges may be other states than the real ones, or have other shapes.", "The remaining notes are on the crystal's structure and ground state.", "The magnetic order is undecided, since the lowest states are too close to rank with confidence."]}, "run_times": {"this_property": ["r²SCAN single point with band energies, 6 runs (13 atoms, 192 k-points, spin-polarised): from 31 s (bands at 55 k-points) to 2.9 min (bands at 320 k-points) on 16 vCPUs, summing to 8.9 min.", "BoltzTraP2, band interpolation and Boltzmann transport (13 atoms, 11 bands, 570 irreducible k-points): 9 s on 4 vCPUs (AMD EPYC).", "Together these used 2.4 vCPU-hours."]}}